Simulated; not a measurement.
{"formula": "La6SiSb2S3", "space_group": "C2/m", "property": "Bader charges", "method": {"name": "r²SCAN+rVV10, with Bader's analysis of the density", "program": "our DFT code", "known_error": "In our tests on over 100 crystals, our DFT code's and VASP's mean charges of an element differed by 0.01 e in the median, and by about 0.3 e at most, in perchlorates, where our DFT code's match a calculation with all the electrons."}, "notes": ["A Bader charge is not an oxidation state: in a salt it's usually smaller, and in an alloy it also counts how the atoms share the space.", "Our own script averages the atoms' charges, and gives any maximum of the density on a bond between two like atoms of a non-metal or metalloid to those atoms.", "Electrons between the atoms, as in an electride, count as an atom's unless the density has a maximum there.", "The values leave out spin–orbit coupling."], "values": {"mean_charges_e": {"La": 1.59, "Si": -1.89, "Sb": -1.62, "S": -1.48}, "mean_basin_volumes_Å3": {"La": 23.6, "Si": 36.3, "Sb": 41.2, "S": 30.5}}, "structure": {"cell": {"a": 18.92, "b": 4.377, "c": 8.692, "beta": 102.17}, "sites": [["La", "4i", 0.1643, 0, 0.0696], ["La", "4i", 0.1609, 0, 0.5945], ["La", "4i", 0.5036, 0, 0.7568], ["Si", "2a", 0, 0, 0], ["Sb", "4i", 0.3324, 0, 0.6649], ["S", "2c", 0, 0, 0.5], ["S", "4i", 0.3325, 0, 0.166]], "relaxed_in": "r²SCAN+rVV10", "starting_structure": "a guess, made by putting other elements into a known structure and scaling its cell"}, "ground_state": {"method": "r²SCAN+rVV10", "program": "our DFT code", "energy_above_hull_meV_per_atom": 56, "magnetic_order": "none"}, "run_times": {"this_property": ["Our DFT code, r²SCAN+rVV10 single point with Bader charges (12 atoms, 288 k-points): 21 s on 16 vCPUs (AMD EPYC)."]}}